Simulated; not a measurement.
{"series": "Ordered monolayers: R–PO(OH)₂ → RPO₃H* + ½ H₂; bare TiN(100); 3.20 molecules per nm²", "what_changes": "the tail", "about": "These values are gathered from the members' own records, and the series may have further members that aren't given here. A pair of members is compared in the methods that have both. The methods disagree on it if two put it in opposite orders, each by more than any stated margin, and it's otherwise too close to tell if one is within that margin. Signs are counted likewise. A percentage is null where the mean size is within the margin. Agreement between methods doesn't show that they're right.", "quantities": [{"quantity": "the energy of the equation, per molecule, in eV", "methods_and_checks": ["Plane-wave PAW DFT in VASP 6.6.1, at 0 K with no vibrations. rev-vdW-DF2 relaxed the structures, and r²SCAN+rVV10, optB88-vdW and BEEF-vdW are single points on those. These calculations missed our marks against measured monolayers, as their changes of work function are off by 69 to 87%, mostly too negative, and their energies are unchecked. A second, harder search of 55 random layers found a packing over 0.1 eV lower for 3 of them, by up to 0.3 eV (16%). It moved their changes of work function, which depend strongly on the packing, by about 0.14 eV (12%) on average, and by up to 1.6 eV."], "members": [{"member": "R = ethyl", "rev-vdW-DF2": -3.22, "r²SCAN+rVV10": -3.56, "optB88-vdW": -3.49, "BEEF-vdW": -2.83}, {"member": "R = butyl", "rev-vdW-DF2": -3.31, "r²SCAN+rVV10": -3.65, "optB88-vdW": -3.63, "BEEF-vdW": -2.89}, {"member": "R = 1H,1H,2H,2H-perfluorohexyl", "rev-vdW-DF2": -3.42, "r²SCAN+rVV10": -3.82, "optB88-vdW": -3.87, "BEEF-vdW": -3.16}, {"member": "R = pentafluorophenyl", "rev-vdW-DF2": -3.44, "r²SCAN+rVV10": -3.85, "optB88-vdW": -3.83, "BEEF-vdW": -3.09}, {"member": "R = phenyl", "rev-vdW-DF2": -3.25, "r²SCAN+rVV10": -3.62, "optB88-vdW": -3.58, "BEEF-vdW": -2.91}, {"member": "R = benzyl", "rev-vdW-DF2": -3.37, "r²SCAN+rVV10": -3.71, "optB88-vdW": -3.7, "BEEF-vdW": -2.98}, {"member": "R = octyl", "rev-vdW-DF2": -3.57, "r²SCAN+rVV10": -3.91, "optB88-vdW": -4.02, "BEEF-vdW": -3.11}, {"member": "R = 1H,1H,2H,2H-perfluorodecyl", "rev-vdW-DF2": -3.67, "r²SCAN+rVV10": -4.14, "optB88-vdW": -4.35, "BEEF-vdW": -3.55}, {"member": "R = 11-aminoundecyl", "rev-vdW-DF2": -3.91, "r²SCAN+rVV10": -4.27, "optB88-vdW": -4.49, "BEEF-vdW": -3.34}, {"member": "R = 11-hydroxyundecyl", "rev-vdW-DF2": -3.89, "r²SCAN+rVV10": -4.25, "optB88-vdW": -4.46, "BEEF-vdW": -3.34}, {"member": "R = undec-10-enyl", "rev-vdW-DF2": -3.77, "r²SCAN+rVV10": -4.13, "optB88-vdW": -4.31, "BEEF-vdW": -3.25}, {"member": "R = undecyl", "rev-vdW-DF2": -3.83, "r²SCAN+rVV10": -4.18, "optB88-vdW": -4.38, "BEEF-vdW": -3.31}, {"member": "R = 12,12,12-trifluorododecyl", "rev-vdW-DF2": -3.94, "r²SCAN+rVV10": -4.31, "optB88-vdW": -4.56, "BEEF-vdW": -3.44}, {"member": "R = biphenyl-4-yl", "rev-vdW-DF2": -3.56, "r²SCAN+rVV10": -3.93, "optB88-vdW": -4.0, "BEEF-vdW": -3.2}, {"member": "R = dodecyl", "rev-vdW-DF2": -3.91, "r²SCAN+rVV10": -4.26, "optB88-vdW": -4.5, "BEEF-vdW": -3.37}, {"member": "R = octadecyl", "rev-vdW-DF2": -4.44, "r²SCAN+rVV10": -4.79, "optB88-vdW": -5.24, "BEEF-vdW": -3.79}], "agreement": {"margin": 0.1, "all methods": {"on_each_member's_sign": {"agree": 16, "disagree": 0}, "on_each_pair's_order": {"agree": 86, "disagree": 5, "too_close_to_tell": 29}}, "r²SCAN+rVV10 against rev-vdW-DF2": {"on_each_member's_sign": {"agree": 16, "disagree": 0}, "on_each_pair's_order": {"agree": 95, "disagree": 0, "too_close_to_tell": 25}, "mean_difference": -0.367, "mean_absolute_difference_as_percent_of_the_mean_size": 10.1, "mean_absolute_difference_in_changes_between_members_as_percent_of_their_mean_size": 9.1}, "optB88-vdW against rev-vdW-DF2": {"on_each_member's_sign": {"agree": 16, "disagree": 0}, "on_each_pair's_order": {"agree": 99, "disagree": 0, "too_close_to_tell": 21}, "mean_difference": -0.494, "mean_absolute_difference_as_percent_of_the_mean_size": 13.5, "mean_absolute_difference_in_changes_between_members_as_percent_of_their_mean_size": 45.9}, "BEEF-vdW against rev-vdW-DF2": {"on_each_member's_sign": {"agree": 16, "disagree": 0}, "on_each_pair's_order": {"agree": 87, "disagree": 5, "too_close_to_tell": 28}, "mean_difference": 0.434, "mean_absolute_difference_as_percent_of_the_mean_size": 11.9, "mean_absolute_difference_in_changes_between_members_as_percent_of_their_mean_size": 40.6}}}, {"quantity": "the change of work function, in eV", "methods_and_checks": ["Plane-wave PAW DFT in VASP 6.6.1, at 0 K with no vibrations. rev-vdW-DF2 relaxed the structures, and r²SCAN+rVV10, optB88-vdW and BEEF-vdW are single points on those. These calculations missed our marks against measured monolayers, as their changes of work function are off by 69 to 87%, mostly too negative, and their energies are unchecked. A second, harder search of 55 random layers found a packing over 0.1 eV lower for 3 of them, by up to 0.3 eV (16%). It moved their changes of work function, which depend strongly on the packing, by about 0.14 eV (12%) on average, and by up to 1.6 eV."], "members": [{"member": "R = ethyl", "rev-vdW-DF2": 0.34, "r²SCAN+rVV10": 0.47, "optB88-vdW": 0.38, "BEEF-vdW": 0.47}, {"member": "R = butyl", "rev-vdW-DF2": 0.36, "r²SCAN+rVV10": 0.49, "optB88-vdW": 0.4, "BEEF-vdW": 0.48}, {"member": "R = 1H,1H,2H,2H-perfluorohexyl", "rev-vdW-DF2": 1.53, "r²SCAN+rVV10": 1.67, "optB88-vdW": 1.57, "BEEF-vdW": 1.67}, {"member": "R = pentafluorophenyl", "rev-vdW-DF2": 1.59, "r²SCAN+rVV10": 1.69, "optB88-vdW": 1.64, "BEEF-vdW": 1.73}, {"member": "R = phenyl", "rev-vdW-DF2": -0.26, "r²SCAN+rVV10": -0.15, "optB88-vdW": -0.23, "BEEF-vdW": -0.14}, {"member": "R = benzyl", "rev-vdW-DF2": 0.45, "r²SCAN+rVV10": 0.6, "optB88-vdW": 0.5, "BEEF-vdW": 0.57}, {"member": "R = octyl", "rev-vdW-DF2": 0.32, "r²SCAN+rVV10": 0.45, "optB88-vdW": 0.36, "BEEF-vdW": 0.43}, {"member": "R = 1H,1H,2H,2H-perfluorodecyl", "rev-vdW-DF2": 1.59, "r²SCAN+rVV10": 1.74, "optB88-vdW": 1.63, "BEEF-vdW": 1.73}, {"member": "R = 11-aminoundecyl", "rev-vdW-DF2": -0.36, "r²SCAN+rVV10": -0.24, "optB88-vdW": -0.32, "BEEF-vdW": -0.22}, {"member": "R = 11-hydroxyundecyl", "rev-vdW-DF2": 0.95, "r²SCAN+rVV10": 1.08, "optB88-vdW": 0.99, "BEEF-vdW": 1.06}, {"member": "R = undec-10-enyl", "rev-vdW-DF2": 0.56, "r²SCAN+rVV10": 0.7, "optB88-vdW": 0.6, "BEEF-vdW": 0.68}, {"member": "R = undecyl", "rev-vdW-DF2": 0.32, "r²SCAN+rVV10": 0.45, "optB88-vdW": 0.36, "BEEF-vdW": 0.43}, {"member": "R = 12,12,12-trifluorododecyl", "rev-vdW-DF2": 1.48, "r²SCAN+rVV10": 1.62, "optB88-vdW": 1.52, "BEEF-vdW": 1.6}, {"member": "R = biphenyl-4-yl", "rev-vdW-DF2": -0.36, "r²SCAN+rVV10": -0.24, "optB88-vdW": -0.31, "BEEF-vdW": -0.23}, {"member": "R = dodecyl", "rev-vdW-DF2": 0.32, "r²SCAN+rVV10": 0.45, "optB88-vdW": 0.36, "BEEF-vdW": 0.44}, {"member": "R = octadecyl", "rev-vdW-DF2": 0.32, "r²SCAN+rVV10": 0.45, "optB88-vdW": 0.36, "BEEF-vdW": 0.44}], "agreement": {"margin": 0.3, "all methods": {"on_each_member's_sign": {"agree": 13, "disagree": 0, "too_close_to_tell": 3}, "on_each_pair's_order": {"agree": 83, "disagree": 0, "too_close_to_tell": 37}}, "r²SCAN+rVV10 against rev-vdW-DF2": {"on_each_member's_sign": {"agree": 13, "disagree": 0, "too_close_to_tell": 3}, "on_each_pair's_order": {"agree": 83, "disagree": 0, "too_close_to_tell": 37}, "mean_difference": 0.13, "mean_absolute_difference_as_percent_of_the_mean_size": 18.7, "mean_absolute_difference_in_changes_between_members_as_percent_of_their_mean_size": 1.9}, "optB88-vdW against rev-vdW-DF2": {"on_each_member's_sign": {"agree": 15, "disagree": 0, "too_close_to_tell": 1}, "on_each_pair's_order": {"agree": 83, "disagree": 0, "too_close_to_tell": 37}, "mean_difference": 0.0412, "mean_absolute_difference_as_percent_of_the_mean_size": 5.9, "mean_absolute_difference_in_changes_between_members_as_percent_of_their_mean_size": 0.6}, "BEEF-vdW against rev-vdW-DF2": {"on_each_member's_sign": {"agree": 13, "disagree": 0, "too_close_to_tell": 3}, "on_each_pair's_order": {"agree": 83, "disagree": 0, "too_close_to_tell": 37}, "mean_difference": 0.124, "mean_absolute_difference_as_percent_of_the_mean_size": 17.9, "mean_absolute_difference_in_changes_between_members_as_percent_of_their_mean_size": 1.6}}}]}